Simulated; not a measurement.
{"property": "wetting of a surface by a metal: the energies of its first pseudomorphic layers", "metal": "Rh", "substrate": "bare MgO(100)", "series": ["Whole layers on bare MgO(100), by the metal", "Whole layers of Rh, by the substrate"], "slab": "The slab was cut from the bulk crystal, with 3 planes, of which the lowest is held. Its back is bare and relaxed. Its cell has 6 atoms.", "method": "Plane-wave PAW DFT, with a dipole correction, a 16×16 k-mesh shifted off Γ and 0.15 eV of Gaussian smearing, from which the energies are extrapolated to none. r²SCAN+rVV10 (cutoff 570 eV) chose the structures. PBEsol (510 eV) and rev-vdW-DF2 (510 eV) relaxed those again wherever they give a value, with no wider search. All are on r²SCAN+rVV10's lattice. In the DFT code each final energy had a search for lower electronic states with collinear spins, which doesn't try every magnetic order. There is no spin–orbit, zero-point or thermal term, and no vibrations were calculated. The free atom is in each method's lowest state, which needn't be the real atom's.", "search": "Each layer has one atom in the face's smallest cell. It was relaxed from several symmetric places on each of the lowest stacks so far. Each method then relaxed the best again from a shifted start with no symmetry, while the other places may be saddles. The face's smallest cell allows nothing with a longer period, such as a slightly denser or looser layer, a dislocation, a ripple, or an alloy or antiferromagnetic order within a layer, any of which could lie lower. The clean face is unreconstructed too, which favours wetting where the real one reconstructs.", "definitions": "A layer's energy is the best stack's with it less the best without it, for each atom, over the unstrained bulk metal. If the first is negative, a whole layer is lower than large islands on this bare surface, so the metal wets it in equilibrium. If it's positive, this pseudomorphic layer alone doesn't wet.", "known_errors": "This method missed our own mark against measurements. In r²SCAN+rVV10 the first layer's sign gave the observed growth in 29 of 35 pairs, and wrongly said 'wets' in 1 and 'does not wet' in 5, while guessing that metals alone are wetted gets 29. Most of the latter misses are cobalt's. Real growth needn't be in equilibrium, and no nitride or carbide was among those pairs. On twelve of their own faces, metals' layers, which should be zero, were within 0.04 eV of it (about 1% of their cohesive energies). The smallest cell can hold a layer that isn't stable. ", "layers'_energies_over_the_bulk_metal_eV": {"layer 1": {"r²SCAN+rVV10": 2.36, "PBEsol": 2.6, "rev-vdW-DF2": 2.44}, "layer 2": {"r²SCAN+rVV10": -0.2, "PBEsol": -0.08, "rev-vdW-DF2": -0.08}, "layer 3": {"r²SCAN+rVV10": 0.56, "PBEsol": 0.26, "rev-vdW-DF2": 0.23}}, "agreement_on_the_sign": {"layer 1": "all 3 methods agree", "layer 2": "all 3 methods agree", "layer 3": "all 3 methods agree"}, "first_layer's_change_of_the_surface_energy_J_per_m2": {"r²SCAN+rVV10": 4.29, "PBEsol": 4.74, "rev-vdW-DF2": 4.45}, "first_layer's_binding_against_free_atoms_eV": {"r²SCAN+rVV10": 3.43, "PBEsol": 4.07, "rev-vdW-DF2": 3.67}, "free_atom's_unpaired_electrons": {"r²SCAN+rVV10": 3.0, "PBEsol": 3.0, "rev-vdW-DF2": 3.0}, "bulk_metal_cohesive_energy_eV": {"r²SCAN+rVV10": 5.79, "PBEsol": 6.67, "rev-vdW-DF2": 6.11}, "in_r²SCAN+rVV10": {"surface_cell_ang": [[2.966, 0.0], [0.0, 2.966]], "bulk_metal": "fcc, with a = 3.788 Å", "principal_strains_of_the_layers_percent": {"against its own fcc (100)": [10.7, 10.7], "against bcc (100) at the same volume per atom": [-1.3, -1.3]}, "clean_slab": {"highest_filled_and_lowest_empty_level_on_the_mesh_from_the_vacuum_eV": [-5.48, -1.31]}, "with 1 layer": {"neighbours_beneath_from_the_first_layer_up": ["1 O at 2.24 Å, and straight above O at a depth of 2.24 Å"], "bader_charges_from_the_first_layer_up_e": [-0.13], "Hirshfeld_moments_from_the_first_layer_up_muB": [1.42], "top_layer's_d_band_centre_within_-10_to_8_eV_of_the_Fermi_level_eV": -1.13, "work_function_eV": 4.81, "atoms_ang": ["O 0.000 0.000 2.000", "Mg 1.483 1.483 2.040", "Mg 0.000 0.000 4.111", "O 1.483 1.483 4.129", "Mg 1.483 1.483 6.268", "O 0.000 0.000 6.191", "Rh 0.000 0.000 8.436"]}, "with 2 layers": {"neighbours_beneath_from_the_first_layer_up": ["1 O at 2.30 Å, and straight above O at a depth of 2.30 Å", "4 Rh at 2.59 Å, and straight above Mg at a depth of 3.75 Å"], "bader_charges_from_the_first_layer_up_e": [-0.11, 0.0], "Hirshfeld_moments_from_the_first_layer_up_muB": [1.35, 1.61], "top_layer's_d_band_centre_within_-10_to_8_eV_of_the_Fermi_level_eV": -1.86, "work_function_eV": 4.37, "atoms_ang": ["O 0.000 0.000 2.000", "Mg 1.483 1.483 2.040", "Mg 0.000 0.000 4.112", "O 1.483 1.483 4.128", "Mg 1.483 1.483 6.262", "O 0.000 0.000 6.192", "Rh 0.000 0.000 8.494", "Rh 1.483 1.483 10.014"]}, "with 3 layers": {"neighbours_beneath_from_the_first_layer_up": ["1 O at 2.22 Å, and straight above O at a depth of 2.22 Å", "4 Rh at 2.64 Å, and straight above Mg at a depth of 3.73 Å", "4 Rh at 2.59 Å, and straight above Rh at a depth of 3.11 Å"], "bader_charges_from_the_first_layer_up_e": [-0.15, 0.07, -0.05], "Hirshfeld_moments_from_the_first_layer_up_muB": [0.7, 0.21, -0.15], "top_layer's_d_band_centre_within_-10_to_8_eV_of_the_Fermi_level_eV": -1.55, "work_function_eV": 4.92, "atoms_ang": ["O 0.000 0.000 2.000", "Mg 1.483 1.483 2.040", "Mg 0.000 0.000 4.110", "O 1.483 1.483 4.130", "Mg 1.483 1.483 6.273", "O 0.000 0.000 6.184", "Rh 0.000 0.000 8.407", "Rh 1.483 1.483 10.008", "Rh 2.966 2.966 11.521"]}}, "run_times": ["r²SCAN+rVV10 relaxation of a clean slab (6 atoms): 30 s on 16 vCPUs (AMD EPYC).", "r²SCAN+rVV10 relaxation of whole layers, with the search for lower states, in the DFT code, 9 runs (7 to 9 atoms): 81 to 613 s each on 8 vCPUs (AMD EPYC).", "r²SCAN+rVV10 relaxation of whole layers from a shifted start, with no symmetry, in the DFT code, 7 runs (7 to 9 atoms): 57 to 167 s each on 8 vCPUs (AMD EPYC).", "PBEsol relaxation of a clean slab (6 atoms): 5 s on 16 vCPUs (AMD EPYC).", "PBEsol relaxation of whole layers, with the search for lower states, in the DFT code, 3 runs (7 to 9 atoms): 38 to 47 s each on 8 vCPUs (AMD EPYC).", "PBEsol relaxation of whole layers from a shifted start, with no symmetry, in the DFT code, 3 runs (7 to 9 atoms): 18 to 57 s each on 8 vCPUs (AMD EPYC).", "rev-vdW-DF2 relaxation of a clean slab (6 atoms): 7 s on 16 vCPUs (AMD EPYC).", "rev-vdW-DF2 relaxation of whole layers, with the search for lower states, in the DFT code, 3 runs (7 to 9 atoms): 46 to 62 s each on 8 vCPUs (AMD EPYC).", "rev-vdW-DF2 relaxation of whole layers from a shifted start, with no symmetry, in the DFT code, 3 runs (7 to 9 atoms): 22 to 51 s each on 8 vCPUs (AMD EPYC).", "r²SCAN+rVV10 single point of a clean slab, with the search for lower states, in the DFT code (6 atoms): 23 s on 16 vCPUs (AMD EPYC).", "r²SCAN+rVV10 states of a free atom in the DFT code (1 atoms): 56 s on 8 vCPUs (AMD EPYC).", "r²SCAN+rVV10 relaxation of a bulk metal in the DFT code (1 atoms): 12 s on 8 vCPUs (AMD EPYC).", "PBEsol single point of a clean slab, with the search for lower states, in the DFT code (6 atoms): 16 s on 16 vCPUs (AMD EPYC).", "PBEsol states of a free atom in the DFT code (1 atoms): 18 s on 8 vCPUs (AMD EPYC).", "PBEsol relaxation of a bulk metal in the DFT code (1 atoms): 8 s on 8 vCPUs (AMD EPYC).", "rev-vdW-DF2 single point of a clean slab, with the search for lower states, in the DFT code (6 atoms): 17 s on 16 vCPUs (AMD EPYC).", "rev-vdW-DF2 states of a free atom in the DFT code (1 atoms): 38 s on 8 vCPUs (AMD EPYC).", "rev-vdW-DF2 relaxation of a bulk metal in the DFT code (1 atoms): 8 s on 8 vCPUs (AMD EPYC)."]}